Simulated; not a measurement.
{"series": "Selective deposition: Ru(tmm)(CO)₃ [tricarbonyl(trimethylenemethane)ruthenium] on a layer of Si(nPr)(OMe)₃ [trimethoxy(propyl)silane] on each surface", "what_changes": "the surface", "about": "These values are gathered from the members' own records, and the series may have further members that aren't given here. A pair of members is compared in the methods that have both. The methods disagree on it if two put it in opposite orders, each by more than any stated margin, and it's otherwise too close to tell if one is within that margin. Signs are counted likewise. A percentage is null where the mean size is within the margin. Agreement between methods doesn't show that they're right.", "quantities": [{"quantity": "the whole precursor's adsorption energy on the full layer, in eV", "methods_and_checks": ["Plane-wave PAW DFT on slabs in the DFT code. Learned potentials proposed the structures, r²SCAN+rVV10 converged them, and any other method is a single point on those. Energies have no zero-point terms. Each member has the fastest of its searched reactions, by transition-state theory at 250 °C and 10 Pa, so the sort can change along the series. A product can fall back until its by-product leaves, or until a further step uses it up, which is assumed to take a second. An H atom that splits off an arriving molecule on a metal is assumed not to return. The layer is one packing in a small periodic cell, on an ideal slab, and a missing molecule repeats in every cell. A real layer has a range of gaps, and boundaries and dirt, and can spread aside to make room. A co-reactant can also change it, as by hydrolysing a silane's remaining ligands. So these numbers don't say whether a real film grows. No barrier in a layer has been checked against a measurement. Forty cases on layers were searched again, from another seed and with twice the effort. In r²SCAN+rVV10, 76 bound states moved by 0.06 eV on average (5% of the binding), and three were lower by 0.2 to 0.9 eV. 126 reactions' tops moved by 0.15 eV (13% of their mean distance from the gas's level): 12 were lower by 0.2 to 1.3 eV, and 14 higher by 0.2 to 1.0. So the fastest rate at 250 °C moved over a hundredfold on 17 of 75 faces. Both searches share their potentials and their rules for sites, and can miss the same path. These are calculated steps on ideal slabs, and no forecast of whether or where a film grows, even where the methods agree. A rule that we built on such steps called 22 of 50 published cases of selective deposition rightly (44%), where always saying “no selectivity” gets 25."], "members": [{"member": "TiN(111), with a full layer of O in the places of the next N, and H on one O in three", "note": "Our oxidised TiN ends in a closed, ordered layer, in which each O is bonded to three Ti, with no terminal OH or open Ti. In r²SCAN+rVV10 at 250 °C, eight inhibitors reacted 3 to 26 decades more slowly on it than on our amorphous TiO₂, so a real, disordered oxide on TiN may be far more reactive.", "r²SCAN+rVV10": -0.64, "rev-vdW-DF2": -0.5, "optB88-vdW": -0.78}, {"member": "amorphous HfO₂ with 6.7 OH per nm²", "r²SCAN+rVV10": -0.54, "rev-vdW-DF2": -0.43, "optB88-vdW": -0.67, "HSE06-D3(BJ)": -0.51, "ωB97M-V": -0.59}, {"member": "amorphous SiO₂ with 4.1 OH per nm²", "r²SCAN+rVV10": -0.45, "rev-vdW-DF2": -0.4, "optB88-vdW": -0.62, "HSE06-D3(BJ)": -0.46, "ωB97M-V": -0.5}, {"member": "amorphous Ta₂O₅ with 4.7 OH per nm²", "r²SCAN+rVV10": -0.7, "rev-vdW-DF2": -0.62, "optB88-vdW": -0.89, "HSE06-D3(BJ)": -0.74, "ωB97M-V": -0.72}, {"member": "amorphous TiO₂ with 4.1 OH per nm²", "r²SCAN+rVV10": -0.66, "rev-vdW-DF2": -0.59, "optB88-vdW": -0.87, "HSE06-D3(BJ)": -0.7, "ωB97M-V": -0.72}, {"member": "bare C54-TiSi₂(001)", "r²SCAN+rVV10": -0.74, "rev-vdW-DF2": -0.6, "optB88-vdW": -0.89}, {"member": "bare Co(0001)", "note": "It binds more strongly beyond a barrier to its entry.", "r²SCAN+rVV10": -0.54, "rev-vdW-DF2": -0.45, "optB88-vdW": -0.67}, {"member": "bare Mo(110)", "r²SCAN+rVV10": -0.69, "rev-vdW-DF2": -0.59, "optB88-vdW": -0.84}, {"member": "bare Pt(111)", "r²SCAN+rVV10": -0.59, "rev-vdW-DF2": -0.45, "optB88-vdW": -0.71}, {"member": "bare Ru(0001)", "r²SCAN+rVV10": -0.55, "rev-vdW-DF2": -0.41, "optB88-vdW": -0.65}, {"member": "bare W(110)", "r²SCAN+rVV10": -0.68, "rev-vdW-DF2": -0.58, "optB88-vdW": -0.85}, {"member": "hydroxylated monoclinic ZrO₂(-111), with 4.5 bridging OH per nm²", "r²SCAN+rVV10": -0.52, "rev-vdW-DF2": -0.39, "optB88-vdW": -0.58, "HSE06-D3(BJ)": -0.58, "ωB97M-V": -0.56}, {"member": "wurtzite CoO(0001) with 5.7 bridging OH per nm² (a model of cobalt's native oxide)", "note": "On the cobalt oxide, rev-vdW-DF2 and optB88-vdW nearly close the slab's gap (to 0.1 and 0.2 eV, against 0.9 in r²SCAN+rVV10 and 2.6 in HSE06-D3(BJ)), so their values there deserve less trust. For two layers' loss by heat they put the products 0.4 to 1.1 eV (18 to 36%) below r²SCAN+rVV10's, where HSE06-D3(BJ) put them 0.3 eV above.", "r²SCAN+rVV10": -0.48, "rev-vdW-DF2": -0.47, "optB88-vdW": -0.71, "HSE06-D3(BJ)": -0.51}]}, {"quantity": "the energy of the fastest reaction's top on the full layer, from the reactants, in eV", "methods_and_checks": ["Plane-wave PAW DFT on slabs in the DFT code. Learned potentials proposed the structures, r²SCAN+rVV10 converged them, and any other method is a single point on those. Energies have no zero-point terms. Each member has the fastest of its searched reactions, by transition-state theory at 250 °C and 10 Pa, so the sort can change along the series. A product can fall back until its by-product leaves, or until a further step uses it up, which is assumed to take a second. An H atom that splits off an arriving molecule on a metal is assumed not to return. The layer is one packing in a small periodic cell, on an ideal slab, and a missing molecule repeats in every cell. A real layer has a range of gaps, and boundaries and dirt, and can spread aside to make room. A co-reactant can also change it, as by hydrolysing a silane's remaining ligands. So these numbers don't say whether a real film grows. No barrier in a layer has been checked against a measurement. Forty cases on layers were searched again, from another seed and with twice the effort. In r²SCAN+rVV10, 76 bound states moved by 0.06 eV on average (5% of the binding), and three were lower by 0.2 to 0.9 eV. 126 reactions' tops moved by 0.15 eV (13% of their mean distance from the gas's level): 12 were lower by 0.2 to 1.3 eV, and 14 higher by 0.2 to 1.0. So the fastest rate at 250 °C moved over a hundredfold on 17 of 75 faces. Both searches share their potentials and their rules for sites, and can miss the same path. These are calculated steps on ideal slabs, and no forecast of whether or where a film grows, even where the methods agree. A rule that we built on such steps called 22 of 50 published cases of selective deposition rightly (44%), where always saying “no selectivity” gets 25."], "members": [{"member": "TiN(111), with a full layer of O in the places of the next N, and H on one O in three", "note": "[C₅H₁₃O₂Si]* + Ru(tmm)(CO)₃ → [C₅H₁₃O₂Si]Ru(tmm)(CO)₂* + CO, where the inhibitor's group is in square brackets. Our oxidised TiN ends in a closed, ordered layer, in which each O is bonded to three Ti, with no terminal OH or open Ti. In r²SCAN+rVV10 at 250 °C, eight inhibitors reacted 3 to 26 decades more slowly on it than on our amorphous TiO₂, so a real, disordered oxide on TiN may be far more reactive.", "r²SCAN+rVV10": 1.49, "rev-vdW-DF2": 1.59, "optB88-vdW": 1.22}, {"member": "amorphous HfO₂ with 6.7 OH per nm²", "note": "[C₅H₁₃O₂Si]* + Ru(tmm)(CO)₃ → [C₅H₁₃O₂Si]Ru(tmm)(CO)₂* + CO, where the inhibitor's group is in square brackets.", "r²SCAN+rVV10": 1.32, "rev-vdW-DF2": 1.42, "optB88-vdW": 1.07, "HSE06-D3(BJ)": 1.37, "ωB97M-V": 1.08}, {"member": "amorphous SiO₂ with 4.1 OH per nm²", "note": "[C₅H₁₃O₂Si]* + Ru(tmm)(CO)₃ → [C₅H₁₃O₂Si]Ru(tmm)(CO)₂* + CO, where the inhibitor's group is in square brackets.", "r²SCAN+rVV10": 1.28, "rev-vdW-DF2": 1.37, "optB88-vdW": 1.03, "HSE06-D3(BJ)": 1.36, "ωB97M-V": 1.05}, {"member": "amorphous Ta₂O₅ with 4.7 OH per nm²", "note": "O–H* + Ru(tmm)(CO)₃ → O–Ru(CO)₃(tmm·H)*.", "r²SCAN+rVV10": 0.74, "rev-vdW-DF2": 0.92, "optB88-vdW": 0.55, "HSE06-D3(BJ)": 0.79, "ωB97M-V": 0.73}, {"member": "amorphous TiO₂ with 4.1 OH per nm²", "note": "[C₅H₁₃O₂Si]* + Ru(tmm)(CO)₃ → [C₅H₁₃O₂Si]Ru(tmm)(CO)₂* + CO, where the inhibitor's group is in square brackets.", "r²SCAN+rVV10": 1.05, "rev-vdW-DF2": 1.13, "optB88-vdW": 0.75, "HSE06-D3(BJ)": 1.07, "ωB97M-V": 0.87}, {"member": "bare C54-TiSi₂(001)", "note": "Ru(tmm)(CO)₃ → Ru(tmm)(CO)₂* + CO*. Its top is a constrained structure, and no saddle. Somewhere on its path inhibitors have moved across the face, with no barrier calculated for that.", "r²SCAN+rVV10": -0.52, "rev-vdW-DF2": -0.33, "optB88-vdW": -0.55}, {"member": "bare Co(0001)", "note": "Ru(tmm)(CO)₃ → Ru(tmm)(CO)₂* + CO*. Its top is a constrained structure, and no saddle. Somewhere on its path inhibitors have moved across the face, with no barrier calculated for that.", "r²SCAN+rVV10": -2.02, "rev-vdW-DF2": -2.22, "optB88-vdW": -2.34}, {"member": "bare Mo(110)", "note": "Ru(tmm)(CO)₃ → C₇H₅O₃Ru* + H*, by C–H scission.", "r²SCAN+rVV10": 0.19, "rev-vdW-DF2": 0.44}, {"member": "bare Pt(111)", "note": "Ru(tmm)(CO)₃ → Ru(tmm)(CO)₂* + CO*. Its top is a constrained structure, and no saddle. Somewhere on its path inhibitors have moved across the face, with no barrier calculated for that.", "r²SCAN+rVV10": -0.57, "rev-vdW-DF2": -0.48, "optB88-vdW": -0.74}, {"member": "bare Ru(0001)", "note": "Ru(tmm)(CO)₃ → C₇H₅O₃Ru* + H*, by C–H scission. Somewhere on its path inhibitors have moved across the face, with no barrier calculated for that.", "r²SCAN+rVV10": 0.14, "rev-vdW-DF2": 0.43, "optB88-vdW": 0.27}, {"member": "bare W(110)", "note": "[C₅H₁₃O₂Si]* + Ru(tmm)(CO)₃ → [C₅H₁₃O₂Si]Ru(tmm)(CO)₂* + CO, where the inhibitor's group is in square brackets.", "rev-vdW-DF2": 1.38, "optB88-vdW": 0.99}, {"member": "hydroxylated monoclinic ZrO₂(-111), with 4.5 bridging OH per nm²", "note": "O–H* + Ru(tmm)(CO)₃ → O–Ru(CO)₃(tmm·H)*. Its top is a constrained structure, and no saddle. Somewhere on its path other bonds changed too, or an inhibitor was pushed up.", "r²SCAN+rVV10": 3.12, "rev-vdW-DF2": 3.38, "optB88-vdW": 3.06, "HSE06-D3(BJ)": 3.22, "ωB97M-V": 3.21}, {"member": "wurtzite CoO(0001) with 5.7 bridging OH per nm² (a model of cobalt's native oxide)", "note": "[C₅H₁₃O₂Si]* + Ru(tmm)(CO)₃ → [C₅H₁₃O₂Si]Ru(tmm)(CO)₂* + CO, where the inhibitor's group is in square brackets. On the cobalt oxide, rev-vdW-DF2 and optB88-vdW nearly close the slab's gap (to 0.1 and 0.2 eV, against 0.9 in r²SCAN+rVV10 and 2.6 in HSE06-D3(BJ)), so their values there deserve less trust. For two layers' loss by heat they put the products 0.4 to 1.1 eV (18 to 36%) below r²SCAN+rVV10's, where HSE06-D3(BJ) put them 0.3 eV above.", "r²SCAN+rVV10": 1.55, "rev-vdW-DF2": 1.67, "optB88-vdW": 1.29, "HSE06-D3(BJ)": 1.68}]}, {"quantity": "the whole precursor's adsorption energy on the layer with one molecule missing, in eV", "methods_and_checks": ["Plane-wave PAW DFT on slabs in the DFT code. Learned potentials proposed the structures, r²SCAN+rVV10 converged them, and any other method is a single point on those. Energies have no zero-point terms. Each member has the fastest of its searched reactions, by transition-state theory at 250 °C and 10 Pa, so the sort can change along the series. A product can fall back until its by-product leaves, or until a further step uses it up, which is assumed to take a second. An H atom that splits off an arriving molecule on a metal is assumed not to return. The layer is one packing in a small periodic cell, on an ideal slab, and a missing molecule repeats in every cell. A real layer has a range of gaps, and boundaries and dirt, and can spread aside to make room. A co-reactant can also change it, as by hydrolysing a silane's remaining ligands. So these numbers don't say whether a real film grows. No barrier in a layer has been checked against a measurement. Forty cases on layers were searched again, from another seed and with twice the effort. In r²SCAN+rVV10, 76 bound states moved by 0.06 eV on average (5% of the binding), and three were lower by 0.2 to 0.9 eV. 126 reactions' tops moved by 0.15 eV (13% of their mean distance from the gas's level): 12 were lower by 0.2 to 1.3 eV, and 14 higher by 0.2 to 1.0. So the fastest rate at 250 °C moved over a hundredfold on 17 of 75 faces. Both searches share their potentials and their rules for sites, and can miss the same path. These are calculated steps on ideal slabs, and no forecast of whether or where a film grows, even where the methods agree. A rule that we built on such steps called 22 of 50 published cases of selective deposition rightly (44%), where always saying “no selectivity” gets 25."], "members": [{"member": "TiN(111), with a full layer of O in the places of the next N, and H on one O in three", "note": "Our oxidised TiN ends in a closed, ordered layer, in which each O is bonded to three Ti, with no terminal OH or open Ti. In r²SCAN+rVV10 at 250 °C, eight inhibitors reacted 3 to 26 decades more slowly on it than on our amorphous TiO₂, so a real, disordered oxide on TiN may be far more reactive.", "r²SCAN+rVV10": -0.83, "rev-vdW-DF2": -0.68, "optB88-vdW": -0.99}, {"member": "amorphous HfO₂ with 6.7 OH per nm²", "r²SCAN+rVV10": -0.7, "rev-vdW-DF2": -0.61, "optB88-vdW": -0.9, "HSE06-D3(BJ)": -0.75, "ωB97M-V": -0.73}, {"member": "amorphous SiO₂ with 4.1 OH per nm²", "r²SCAN+rVV10": -0.84, "rev-vdW-DF2": -0.77, "optB88-vdW": -1.09, "HSE06-D3(BJ)": -0.84, "ωB97M-V": -0.88}, {"member": "amorphous Ta₂O₅ with 4.7 OH per nm²", "r²SCAN+rVV10": -0.71, "rev-vdW-DF2": -0.58, "optB88-vdW": -0.82, "HSE06-D3(BJ)": -0.79, "ωB97M-V": -0.76}, {"member": "amorphous TiO₂ with 4.1 OH per nm²", "r²SCAN+rVV10": -0.82, "rev-vdW-DF2": -0.68, "optB88-vdW": -1.03, "HSE06-D3(BJ)": -0.92}, {"member": "bare C54-TiSi₂(001)", "r²SCAN+rVV10": -3.27, "rev-vdW-DF2": -3.09, "optB88-vdW": -3.17}, {"member": "bare Co(0001)", "r²SCAN+rVV10": -2.69, "rev-vdW-DF2": -2.46, "optB88-vdW": -2.2}, {"member": "bare Mo(110)", "r²SCAN+rVV10": -5.48, "rev-vdW-DF2": -4.87, "optB88-vdW": -4.69}, {"member": "bare Pt(111)", "r²SCAN+rVV10": -3.73, "rev-vdW-DF2": -3.14, "optB88-vdW": -3.29}, {"member": "bare Ru(0001)", "r²SCAN+rVV10": -1.09, "rev-vdW-DF2": -0.81, "optB88-vdW": -0.91}, {"member": "bare W(110)", "r²SCAN+rVV10": -4.55, "rev-vdW-DF2": -4.01, "optB88-vdW": -3.86}, {"member": "hydroxylated monoclinic ZrO₂(-111), with 4.5 bridging OH per nm²", "r²SCAN+rVV10": -1.11, "rev-vdW-DF2": -0.87, "optB88-vdW": -1.23, "HSE06-D3(BJ)": -1.17, "ωB97M-V": -1.2}, {"member": "wurtzite CoO(0001) with 5.7 bridging OH per nm² (a model of cobalt's native oxide)", "note": "On the cobalt oxide, rev-vdW-DF2 and optB88-vdW nearly close the slab's gap (to 0.1 and 0.2 eV, against 0.9 in r²SCAN+rVV10 and 2.6 in HSE06-D3(BJ)), so their values there deserve less trust. For two layers' loss by heat they put the products 0.4 to 1.1 eV (18 to 36%) below r²SCAN+rVV10's, where HSE06-D3(BJ) put them 0.3 eV above.", "r²SCAN+rVV10": -0.83, "rev-vdW-DF2": -0.57, "optB88-vdW": -0.94, "HSE06-D3(BJ)": -0.74}]}, {"quantity": "the energy of the fastest reaction's top on the layer with one molecule missing, from the reactants, in eV", "methods_and_checks": ["Plane-wave PAW DFT on slabs in the DFT code. Learned potentials proposed the structures, r²SCAN+rVV10 converged them, and any other method is a single point on those. Energies have no zero-point terms. Each member has the fastest of its searched reactions, by transition-state theory at 250 °C and 10 Pa, so the sort can change along the series. A product can fall back until its by-product leaves, or until a further step uses it up, which is assumed to take a second. An H atom that splits off an arriving molecule on a metal is assumed not to return. The layer is one packing in a small periodic cell, on an ideal slab, and a missing molecule repeats in every cell. A real layer has a range of gaps, and boundaries and dirt, and can spread aside to make room. A co-reactant can also change it, as by hydrolysing a silane's remaining ligands. So these numbers don't say whether a real film grows. No barrier in a layer has been checked against a measurement. Forty cases on layers were searched again, from another seed and with twice the effort. In r²SCAN+rVV10, 76 bound states moved by 0.06 eV on average (5% of the binding), and three were lower by 0.2 to 0.9 eV. 126 reactions' tops moved by 0.15 eV (13% of their mean distance from the gas's level): 12 were lower by 0.2 to 1.3 eV, and 14 higher by 0.2 to 1.0. So the fastest rate at 250 °C moved over a hundredfold on 17 of 75 faces. Both searches share their potentials and their rules for sites, and can miss the same path. These are calculated steps on ideal slabs, and no forecast of whether or where a film grows, even where the methods agree. A rule that we built on such steps called 22 of 50 published cases of selective deposition rightly (44%), where always saying “no selectivity” gets 25."], "members": [{"member": "TiN(111), with a full layer of O in the places of the next N, and H on one O in three", "note": "O–H* + Ru(tmm)(CO)₃ → O–Ru(CO)₃(tmm·H)*. Its top is a constrained structure, and no saddle. Our oxidised TiN ends in a closed, ordered layer, in which each O is bonded to three Ti, with no terminal OH or open Ti. In r²SCAN+rVV10 at 250 °C, eight inhibitors reacted 3 to 26 decades more slowly on it than on our amorphous TiO₂, so a real, disordered oxide on TiN may be far more reactive.", "r²SCAN+rVV10": -0.39, "rev-vdW-DF2": -0.22, "optB88-vdW": -0.66}, {"member": "amorphous HfO₂ with 6.7 OH per nm²", "note": "O–H* + Ru(tmm)(CO)₃ → O–Ru(CO)₃(tmm·H)*, where the product has changes beyond this equation (1 C–O bond formed with the face's O). Somewhere on its path other bonds changed too, or an inhibitor was pushed up.", "r²SCAN+rVV10": 0.81, "rev-vdW-DF2": 0.94, "optB88-vdW": 0.54, "HSE06-D3(BJ)": 1.01, "ωB97M-V": 1.05}, {"member": "amorphous SiO₂ with 4.1 OH per nm²", "note": "Ru(tmm)(CO)₃ → Ru(tmm)(CO)₂* + CO.", "r²SCAN+rVV10": 1.03, "rev-vdW-DF2": 1.22, "optB88-vdW": 0.77, "HSE06-D3(BJ)": 1.14, "ωB97M-V": 0.8}, {"member": "amorphous Ta₂O₅ with 4.7 OH per nm²", "note": "O–H* + Ru(tmm)(CO)₃ → O–Ru(CO)₃(tmm·H)*.", "r²SCAN+rVV10": 0.42, "rev-vdW-DF2": 0.5, "optB88-vdW": 0.22, "HSE06-D3(BJ)": 0.44, "ωB97M-V": 0.65}, {"member": "amorphous TiO₂ with 4.1 OH per nm²", "note": "O–H* + Ru(tmm)(CO)₃ → O–Ru(CO)₃(tmm·H)*.", "r²SCAN+rVV10": 0.41, "rev-vdW-DF2": 0.54, "optB88-vdW": 0.21, "HSE06-D3(BJ)": 0.46}, {"member": "bare C54-TiSi₂(001)", "note": "No further reaction was searched, since in the learned potential the precursor reacts freely with the face itself. The products of scission of its Ru–tmm bond didn't keep their bonds as DFT relaxed them."}, {"member": "bare Co(0001)", "note": "Ru(tmm)(CO)₃ → C₇H₅O₃Ru* + H*, by C–H scission. Somewhere on its path other bonds changed too, or an inhibitor was pushed up.", "r²SCAN+rVV10": -2.15, "rev-vdW-DF2": -2.21, "optB88-vdW": -2.08}, {"member": "bare Mo(110)", "note": "Ru(tmm)(CO)₃ → Ru(tmm)(CO)₂* + CO*. Somewhere on its path inhibitors have moved across the face, with no barrier calculated for that.", "r²SCAN+rVV10": -4.76, "rev-vdW-DF2": -4.24, "optB88-vdW": -4.08}, {"member": "bare Pt(111)", "note": "Ru(tmm)(CO)₃ → Ru(tmm)(CO)₂* + CO*.", "r²SCAN+rVV10": -3.43, "rev-vdW-DF2": -2.81, "optB88-vdW": -2.97}, {"member": "bare Ru(0001)", "note": "Ru(tmm)(CO)₃ → Ru(tmm)(CO)₂* + CO*. Somewhere on its path other bonds changed too, or an inhibitor was pushed up.", "r²SCAN+rVV10": -4.03, "rev-vdW-DF2": -3.37, "optB88-vdW": -3.31}, {"member": "bare W(110)", "note": "Ru(tmm)(CO)₃ → C₇H₅O₃Ru* + H*, by C–H scission.", "r²SCAN+rVV10": -4.4, "rev-vdW-DF2": -3.84, "optB88-vdW": -3.6}, {"member": "hydroxylated monoclinic ZrO₂(-111), with 4.5 bridging OH per nm²", "note": "Ru(tmm)(CO)₃ → Ru(tmm)(CO)₂* + CO.", "r²SCAN+rVV10": 0.83, "rev-vdW-DF2": 1.01, "optB88-vdW": 0.57, "HSE06-D3(BJ)": 0.72, "ωB97M-V": 0.55}, {"member": "wurtzite CoO(0001) with 5.7 bridging OH per nm² (a model of cobalt's native oxide)", "note": "Ru(tmm)(CO)₃ → Ru(tmm)(CO)₂* + CO. Somewhere on its path other bonds changed too, or an inhibitor was pushed up. On the cobalt oxide, rev-vdW-DF2 and optB88-vdW nearly close the slab's gap (to 0.1 and 0.2 eV, against 0.9 in r²SCAN+rVV10 and 2.6 in HSE06-D3(BJ)), so their values there deserve less trust. For two layers' loss by heat they put the products 0.4 to 1.1 eV (18 to 36%) below r²SCAN+rVV10's, where HSE06-D3(BJ) put them 0.3 eV above.", "r²SCAN+rVV10": 0.9, "rev-vdW-DF2": 1.05, "optB88-vdW": 0.67, "HSE06-D3(BJ)": 1.58}]}]}